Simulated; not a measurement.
{"title": "Electromigration barriers: the Al vacancy in Al2Ti", "crystal": {"formula": "Al2Ti", "structure": "space group Cmmm", "space group": "Cmmm (65)", "r²SCAN conventional cell's edges in Å, and its angles": [3.914, 12.075, 3.991, 90.0, 90.0, 90.0]}, "method": "Plane-wave PAW DFT in our DFT code, in a periodic cell of 96 sites, at the perfect crystal's lattice at 0 K, with no spin–orbit coupling or zero-point energy. The learned potential PET-MAD proposed the starting structures, and gives none of the values. Structures and vibrations are r²SCAN's, without spin, with 0.25 eV of Gaussian smearing and k-points about 0.26 Å⁻¹ apart. Energies are single points on an interpolated mesh that is three times as fine, extrapolated from 0.15 eV of smearing to none, each with a search for lower electronic and magnetic states at 0.40 Å⁻¹. PBEsol and RPBE take those structures, scaled to their own volumes of the crystal. The smooth cutoff's middle is 360 eV in r²SCAN and 360 eV in the others. Each energy is corrected to zero pressure, by r²SCAN's stress and bulk modulus. The vibrations of form 2 were run separately, in 1 minute on an H100, and aren't among its listed runs.", "lab_check": "This method missed its lab check. The main method differed from the measured values of 12 energies of vacancies' formation and migration by 12% on average; 5 elements' activation energies of self-diffusion by 3% on average; 5 elements' diffusion coefficients at high temperatures by a factor of 6.9 on average (all too low); 7 tracers' activation energies in compounds by 27% on average (5 too high); and 4 tracers' diffusion coefficients in compounds by a factor of 110 on average (all too low). Those are in Al, Co, Cu, Mo, MoSi2, Ni2Si, Ni3Al, NiAl, TiAl and W, and we found no firm value for Ru, Rh or Ir. Only the compounds' tracers were outside our limits. Compounds were taken as exactly stoichiometric, though a slight excess of one element can move their energies by more than these misses.", "our_tests": "In r²SCAN, in five or six crystals of high symmetry, cells of over twice the size moved 24 single defects' formation energies by 2% on average (0.13 eV at most), and 10 vacancies' barriers by 2% (0.08 eV). One of those cells' 9 searches for an interstitial missed its lowest form, by 0.2 eV. Denser k-points moved such energies by under 1% on average, and prefactors by up to threefold. A second search, on another potential, repeated 20 of 20 defects' barriers, and VASP's single points differed on 13 by under 1% on average (0.04 eV at most). A search can still miss a lower form or route. ", "about": "As this defect travels it carries 1 Al atom the other way. A migration barrier is the highest saddle of the lowest route found on which the defect advances without end, over the lowest form that has the same atoms, which needn't lie on that route. How much it carries depends on its number too, so the activation energy adds its formation energy, with atoms taken from or given to the bulk. That is an effective energy at 300 °C, with the chemical potentials that the bulk's single defects set at the exact composition. Rates are from classical harmonic transition-state theory, with the forms in equilibrium with each other, and are poor for barriers under about 0.15 eV. All methods use r²SCAN's vibrations of all the free atoms, in which any mode under 1.0 THz counts as that, but for a saddle's unstable one. Diffusion is that of a walk on the listed hops. A hop with no prefactor of its own takes that of r²SCAN's limiting one, and a form with no vibrations of its own takes the entropy of r²SCAN's lowest. The walk's count of parallel paths can be threefold off. The temperatures stand for a working chip, an accelerated test and the hottest step in making its wiring, at zero pressure. The current's force isn't calculated here. Lengths are in Å, volumes in Å³, charges in e and moments in μB. Bader charges are rough, and are left out where the program found their basins unstable.", "search": {"about": "The potential tried hops of near atoms of either element into an empty site, and of two in a chain where one alone fell back. The defect had to stay within about 5 Å across, with at most three further misplaced atoms or empty sites. It sought no saddle over 7 eV. r²SCAN screened the likely hops by single points, and refined the lowest routes by climbing-image elastic bands.", "on the potential": {"forms": 35, "elastic bands": 101}, "in r²SCAN": {"single points": 9, "relaxations": 3, "elastic bands": 4}}, "effective formation energy of its lowest form, eV": {"r²SCAN": 1.8, "PBEsol": 1.77, "RPBE": 1.58, "spread": "0.22 eV, or 13% of their mean size"}, "supercell": [[-7.8275, 0.0, 7.9828], [-7.8275, 0.0, -7.9828], [7.8275, -12.0748, 0.0]], "perfect crystal, in r²SCAN": {"Al": {"mean Bader charge": -0.43, "mean Bader volume": 17.3}, "Ti": {"mean Bader charge": 0.85, "mean Bader volume": 12.5}}, "forms, with energies over each method's lowest": [{"form": 1, "energy, eV": {"r²SCAN": 0.0, "PBEsol": 0.0, "RPBE": 0.0}, "in r²SCAN": {"parts": [{"part": "Al vacancy", "site's multiplicity and symmetry": "2, mmm", "neighbours": {"Al": "4 at 2.73, 4 at 2.87", "Ti": "4 at 2.75"}, "neighbours in the perfect cell": {"Ti": "4 at 2.72", "Al": "4 at 2.80, 4 at 2.88"}, "neighbours' mean Bader charges": {"Al": -0.47, "Ti": 0.88}}], "structure": {"elements, in order": "Al63Ti32", "positions": [[-11.6862, 0.0, 1.9558], [-9.7844, -2.0767, 1.9756], [-1.9569, -9.9986, 1.9754], [-7.829, -6.0354, 0.0001], [-1.9569, -6.0373, -5.9885], [-7.8274, -8.1243, 1.9968], [-7.8252, -3.9526, 1.9991], [-5.8707, -0.0002, -3.9912], [-7.8829, -0.0008, -1.9556], [-5.8717, -2.0778, -1.9981], [1.9556, -9.9973, -1.9988], [-5.8926, -0.0004, -0.0001], [-7.8825, -0.0001, 1.9558], [-5.8716, -2.0776, 1.9988], [1.9557, -9.9972, 1.9986], [-5.8707, 0.0001, 3.9914], [-7.8266, 0.0003, 5.9858], [-5.8696, -2.0774, 5.984], [-5.8695, -9.997, -1.9985], [-3.9123, -6.0374, -3.9913], [-5.8703, -6.0375, -1.9981], [-3.9155, -8.1222, -1.999], [-3.9133, -3.9504, -1.997], [-3.9113, -6.0396, 0.0], [-5.8704, -6.0373, 1.9981], [-3.9157, -8.1223, 1.9992], [-3.9134, -3.9504, 1.997], [-3.9128, -6.0373, 3.9914], [1.9566, -6.0374, -1.9981], [-3.9139, -8.1243, 5.9861], [-3.9161, -3.9524, 5.9837], [-9.7845, 0.0002, 3.9923], [-3.9147, 0.0, -1.9969], [-1.9569, -2.0818, -1.9935], [-1.9569, -9.9925, 5.9893], [-1.9569, 0.0002, 0.0], [-3.9148, 0.0003, 1.997], [-1.9568, -2.0819, 1.9935], [-1.9569, -9.9926, -5.9892], [-9.7843, -0.0003, -3.9926], [-11.6861, -0.0001, -1.9559], [-9.7842, -2.0768, -1.9752], [-1.9569, -9.9985, -1.9756], [-0.0011, -6.0373, -3.9914], [-1.9567, -6.0375, -1.9943], [0.0021, -8.1223, -1.9992], [-0.0002, -3.9502, -1.997], [-0.0021, -6.0395, 0.0], [-1.9569, -6.0373, 1.9944], [0.002, -8.1222, 1.9993], [-0.0003, -3.9503, 1.997], [-0.0013, -6.0373, 3.9914], [-1.9571, -6.0374, 5.9886], [-7.8275, -8.1242, -1.9968], [-7.8253, -3.9526, -1.9989], [-13.6761, 0.0001, 0.0], [-7.8264, 0.0001, -5.9858], [-5.8695, -2.0775, -5.9845], [-5.8694, -9.9971, 1.9989], [3.915, -6.0353, 0.0], [1.9567, -6.0373, 1.9982], [-3.9138, -8.1243, -5.986], [-3.916, -3.9525, -5.9836], [-9.7846, -4.1232, -0.0001], [-1.9566, -7.9526, 0.0002], [-7.8158, -10.1897, 0.0002], [-7.8069, -1.9118, 0.0006], [-5.8706, -4.1485, -3.9913], [-5.8706, -7.9265, 3.9913], [-5.8707, -4.1516, -0.0003], [1.9555, -7.9238, 0.0003], [-5.8706, -4.148, 3.9915], [-5.8705, -7.9263, -3.9914], [-3.9088, -10.1867, -3.985], [-3.9091, -1.888, -3.9974], [-3.934, -10.1639, -0.0002], [-3.9251, -1.8848, 0.0004], [-3.9088, -10.1868, 3.9854], [-3.9088, -1.8876, 3.9974], [-1.9568, -4.143, -3.9945], [-1.957, -7.9313, 3.9886], [-1.9568, -4.1468, -0.0001], [-9.7843, -7.9275, 0.0001], [-1.9569, -4.143, 3.9948], [-1.9568, -7.9316, -3.9886], [-0.0051, -10.1871, -3.9848], [-7.8325, -1.8876, 3.9852], [0.0204, -10.1642, -0.0004], [0.0116, -1.8847, 0.0], [-0.0049, -10.1865, 3.985], [-7.8321, -1.8881, -3.9856], [1.9572, -4.1511, 0.0], [-5.8695, -7.9236, 0.0001], [3.9018, -10.1898, -0.0003], [-11.7617, -1.9112, -0.0001]]}}}, {"form": 2, "energy, eV": {"r²SCAN": 0.01, "PBEsol": 0.01, "RPBE": 0.03}, "in r²SCAN": {"parts": [{"part": "Al vacancy", "site's multiplicity and symmetry": "2, mmm"}], "its vibrations' entropy over form 1's, with thermal expansion, in k": -0.3, "its share of these defects at 300 °C": 0.41}}, {"form": 3, "energy, eV": {"r²SCAN": 0.59, "PBEsol": 0.55, "RPBE": 0.53}, "in r²SCAN": {"parts": [{"part": "Al vacancy", "site's multiplicity and symmetry": "4, m2m"}]}}], "hops, with energies likewise": [{"hop": 1, "from form": 2, "to form": 1, "moves": ["Al goes 2.67 Å along about ⟨10-1⟩, from Al's site to Al's site"], "saddle, eV": {"r²SCAN": 1.11, "PBEsol": 1.03, "RPBE": 0.98}, "r²SCAN Vineyard prefactor from form 1, THz": 6.9}, {"hop": 2, "from form": 3, "to form": 3, "moves": ["Al goes 2.6 Å, from Al's site to Al's site"], "saddle, eV": {"r²SCAN": 1.33, "PBEsol": 1.15, "RPBE": 1.12}}, {"hop": 3, "from form": 2, "to form": 3, "moves": ["Al goes 2.79 Å, from Al's site to Al's site"], "saddle, eV": {"r²SCAN": 1.71, "PBEsol": 1.55, "RPBE": 1.49}, "r²SCAN Vineyard prefactor from form 1, THz": 11.0}, {"hop": 4, "from form": 1, "to form": 3, "moves": ["Al goes 2.82 Å, from Al's site to Al's site"], "saddle, eV": {"r²SCAN": 1.73, "PBEsol": 1.57, "RPBE": 1.5}, "r²SCAN Vineyard prefactor from form 1, THz": 13.0}], "directions": {"along a": {"the hops in one period of r²SCAN's route, each in some orientation and sense": [1, 1], "limiting hop": {"r²SCAN": 1, "PBEsol": 1, "RPBE": 1}, "migration barrier, eV": {"r²SCAN": 1.11, "PBEsol": 1.03, "RPBE": 0.98, "spread": "0.13 eV, or 12% of their mean size"}, "activation energy, with its formation, eV": {"r²SCAN": 2.91, "PBEsol": 2.79, "RPBE": 2.57, "spread": "0.35 eV, or 13% of their mean size"}, "r²SCAN migration volume": 2.2, "rates": {"r²SCAN unstable mode, i THz": 4.7, "r²SCAN Vineyard prefactor from form 1, in the fixed cell, THz": 6.9, "prefactor with thermal expansion, as used, THz": 13.0, "log10 of the passages over one such saddle each way, per second, over the number of defects in the lowest form": {"100 °C": {"r²SCAN": -1.9, "PBEsol": -0.8, "RPBE": -0.2, "spread": 1.7}, "300 °C": {"r²SCAN": 3.3, "PBEsol": 4.1, "RPBE": 4.4, "spread": 1.1}, "400 °C": {"r²SCAN": 4.8, "PBEsol": 5.4, "RPBE": 5.7, "spread": 0.9}}}, "log10 of the defect's own diffusion coefficient at 300 °C, in cm²/s": {"r²SCAN": -11.7, "PBEsol": -10.9, "RPBE": -10.5}, "limiting saddle, in r²SCAN": {"moving atoms": [{"element": "Al", "off the straight line": 0.23, "neighbours": {"Al": "2 at 2.53, 1 at 2.86, 1 at 2.91", "Ti": "2 at 2.62"}}], "structure": {"elements, in order": "Al63Ti32", "positions": [[-10.5878, 0.0, 1.1655], [-9.7647, -2.234, 2.0185], [-1.9373, -9.8408, 2.0186], [-7.83, -6.0407, -0.007], [-1.9617, -6.0505, -5.9899], [-7.8253, -8.1317, 1.9912], [-7.8048, -3.9769, 1.9924], [-5.8605, 0.0, -4.0242], [-7.8705, 0.0, -1.9756], [-5.8819, -2.0708, -2.0045], [1.9455, -10.004, -2.0045], [-5.9003, 0.0, -0.0073], [-7.8513, 0.0, 2.0], [-5.8765, -2.0743, 1.9935], [1.951, -10.0004, 1.9935], [-5.86, 0.0, 4.0106], [-7.8124, 0.0, 5.9937], [-5.8731, -2.0803, 5.9887], [-5.8731, -9.9944, -1.9941], [-3.9178, -6.0421, -3.9961], [-5.8766, -6.0277, -2.0032], [-3.9174, -8.0955, -2.015], [-3.9195, -3.9433, -2.0011], [-3.9183, -6.0196, -0.0062], [-5.8715, -6.0316, 1.9938], [-3.9372, -8.0942, 1.9949], [-3.9177, -3.9384, 1.9942], [-3.9178, -6.0326, 3.9867], [1.9509, -6.0471, -2.0032], [-3.9195, -8.1315, 5.9816], [-3.9175, -3.9793, 5.9678], [-9.7808, 0.0, 3.9616], [-3.9203, 0.0, -2.036], [-1.9578, -2.0768, -2.0078], [-1.9578, -9.998, 5.9749], [-1.9591, 0.0, -0.0115], [-3.9205, 0.0, 1.9968], [-1.9643, -2.0764, 1.9905], [-1.9643, -9.9984, -5.9923], [-9.7888, 0.0, -3.9874], [-11.6788, 0.0, -1.9071], [-9.7871, -2.0919, -1.9785], [-1.9597, -9.9828, -1.9786], [-0.0017, -6.0434, -3.9906], [-1.9578, -6.0309, -2.0], [-0.001, -8.1295, -2.0001], [-0.0025, -3.951, -1.9992], [-0.0026, -6.0341, -0.007], [-1.9617, -6.0242, 1.9929], [0.0227, -8.0978, 1.9924], [0.0021, -3.9431, 1.9912], [-0.0017, -6.0314, 3.9922], [-1.9578, -6.0439, 5.9828], [-7.8299, -8.1238, -1.9992], [-7.8284, -3.9453, -2.0], [-13.6288, 0.0, 0.0643], [-7.8368, 0.0, -5.9904], [-5.8576, -2.0802, -5.9913], [-5.8576, -9.9945, 1.9915], [3.9091, -6.0552, -0.0062], [1.956, -6.0432, 1.9938], [-3.9177, -8.1364, -5.9886], [-3.9372, -3.9806, -5.9879], [-9.7871, -4.1666, -0.0164], [-1.9596, -7.9082, -0.0163], [-7.8093, -10.1935, 0.0016], [-7.8632, -1.8802, 0.0201], [-5.8725, -4.146, -3.9862], [-5.8725, -7.9287, 3.9966], [-5.8773, -4.1399, -0.0084], [1.9502, -7.9349, -0.0084], [-5.8747, -4.148, 3.9925], [-5.8747, -7.9267, -3.9904], [-3.9114, -10.1919, -3.9641], [-3.903, -1.9042, -4.0389], [-3.951, -10.061, -0.0077], [-3.9249, -1.8782, -0.015], [-3.903, -10.1706, 3.9438], [-3.9114, -1.8829, 4.0187], [-1.9646, -4.1587, -3.983], [-1.9646, -7.9161, 3.9997], [-1.9585, -4.1368, -0.0069], [-9.786, -7.938, -0.0069], [-1.9544, -4.1413, 3.9907], [-1.9544, -7.9334, -3.9921], [-0.0056, -10.1862, -4.0023], [-7.8121, -1.8995, 3.9975], [-0.0358, -10.1945, 0.0202], [0.0182, -1.8812, 0.0016], [0.0153, -10.1753, 3.9974], [-7.8331, -1.8886, -4.0023], [1.951, -4.1682, -0.0151], [-5.8765, -7.9066, -0.0151], [3.9025, -10.1965, -0.0151], [-11.7785, -2.0138, -0.0077]]}}}, "along b": {"the hops in one period of r²SCAN's route, each in some orientation and sense": [3, 2, 3], "limiting hop": {"r²SCAN": 3, "PBEsol": 3, "RPBE": 3}, "migration barrier, eV": {"r²SCAN": 1.71, "PBEsol": 1.55, "RPBE": 1.49, "spread": "0.22 eV, or 14% of their mean size"}, "activation energy, with its formation, eV": {"r²SCAN": 3.51, "PBEsol": 3.32, "RPBE": 3.08, "spread": "0.43 eV, or 13% of their mean size"}, "r²SCAN migration volume": 2.6, "rates": {"r²SCAN unstable mode, i THz": 5.1, "r²SCAN Vineyard prefactor from form 1, in the fixed cell, THz": 11.0, "prefactor with thermal expansion, as used, THz": 23.0, "log10 of the passages over one such saddle each way, per second, over the number of defects in the lowest form": {"100 °C": {"r²SCAN": -9.7, "PBEsol": -7.6, "RPBE": -6.8, "spread": 2.9}, "300 °C": {"r²SCAN": -1.7, "PBEsol": -0.3, "RPBE": 0.2, "spread": 1.9}, "400 °C": {"r²SCAN": 0.6, "PBEsol": 1.8, "RPBE": 2.2, "spread": 1.6}}}, "log10 of the defect's own diffusion coefficient at 300 °C, in cm²/s": {"r²SCAN": -16.1, "PBEsol": -14.6, "RPBE": -14.0}, "limiting saddle, in r²SCAN": {"moving atoms": [{"element": "Al", "off the straight line": 0.08, "neighbours": {"Al": "2 at 2.54, 1 at 3.02, 1 at 3.04, 1 at 3.05, 1 at 3.11", "Ti": "2 at 2.60"}, "Bader charge": -0.58, "Bader volume": 21.3}], "structure": {"elements, in order": "Al63Ti32", "positions": [[-9.7791, -0.0014, -0.1535], [-10.776, -0.9179, 1.9957], [-1.9664, -10.0391, 1.9957], [-7.8367, -6.037, 0.0068], [-1.9688, -6.0124, -5.9871], [-7.8178, -8.1342, 1.9957], [-7.8916, -3.9191, 1.9957], [-5.8263, -0.0039, -4.0287], [-7.7902, -0.0043, -2.0177], [-5.9016, -2.0928, -1.9531], [1.9629, -9.9866, -1.9986], [-5.8942, -0.0023, 0.0267], [-7.9001, -0.0047, 1.9957], [-5.9037, -2.0789, 1.9957], [1.9426, -9.9998, 1.9957], [-5.8942, -0.0022, 3.9647], [-7.7902, -0.0043, 6.009], [-5.9016, -2.0927, 5.9445], [-5.8646, -9.9866, -1.9928], [-3.9099, -6.0287, -3.9926], [-5.8741, -6.0394, -1.9875], [-3.9133, -8.1172, -1.9989], [-3.9248, -3.9776, -1.9515], [-3.9163, -6.0413, 0.0118], [-5.8845, -6.0395, 1.9957], [-3.9074, -8.1561, 1.9957], [-3.9185, -3.9528, 1.9957], [-3.9163, -6.0413, 3.9795], [1.9534, -6.0393, -2.0039], [-3.9133, -8.1171, 5.9902], [-3.9248, -3.9775, 5.9429], [-9.7791, -0.0015, 4.1448], [-3.9444, 0.0155, -1.9644], [-1.9442, -2.0937, -1.9562], [-1.9575, -9.9811, 6.0106], [-1.951, -0.0034, 0.0045], [-3.9135, -0.0053, 1.9957], [-1.9518, -2.0877, 1.9957], [-1.9551, -9.9948, -5.9871], [-9.7785, -0.0034, -3.9959], [-11.7719, 0.0156, -2.027], [-9.7716, -2.0937, -2.0352], [-1.9574, -9.9811, -2.0193], [-0.0093, -6.037, -3.9983], [-1.9546, -6.0416, -1.9884], [0.0026, -8.1209, -2.0028], [0.0004, -3.9613, -1.9908], [0.0077, -6.0411, 0.0062], [-1.9548, -6.0437, 1.9957], [-0.0063, -8.1288, 1.9957], [0.0253, -3.9432, 1.9957], [0.0077, -6.041, 3.9851], [-1.9547, -6.0416, 5.9797], [-7.8249, -8.1208, -1.9887], [-7.827, -3.9613, -2.0006], [-13.6537, -0.0039, 0.0373], [-7.8234, 0.0024, -5.9871], [-5.7847, -2.0447, -5.9871], [-5.8356, -10.0209, 1.9957], [3.9176, -6.0287, 0.0012], [1.9802, -6.0292, 1.9957], [-3.9163, -8.1229, -5.9871], [-3.8297, -3.8252, -5.9871], [-9.7928, -4.1323, -0.0285], [-1.9597, -7.938, -0.0034], [-7.8143, -10.1863, 0.0073], [-7.8603, -1.8959, 0.0092], [-5.8539, -4.1472, -3.9951], [-5.8636, -7.9341, 3.9879], [-5.8972, -4.1496, 0.023], [1.9572, -7.9279, 0.0012], [-5.8973, -4.1496, 3.9684], [-5.8702, -7.9279, -3.9926], [-3.9184, -10.1832, -3.9996], [-3.9594, -1.9425, -3.8191], [-3.8944, -10.1921, 0.0092], [-3.9276, -1.8949, 0.001], [-3.8944, -10.1921, 3.9821], [-3.9276, -1.8949, 3.9904], [-1.9653, -4.1323, -3.9629], [-1.9597, -7.938, 3.9947], [-1.9439, -4.1532, 0.0153], [-9.7855, -7.9227, 0.0107], [-1.9439, -4.1532, 3.9761], [-1.958, -7.9227, -4.0021], [0.0132, -10.1863, -3.9987], [-7.8603, -1.8959, 3.9821], [-0.0052, -10.1756, -0.0127], [0.0353, -1.8909, 0.0201], [-0.0052, -10.1756, 4.004], [-7.7921, -1.8909, -4.0116], [1.9735, -4.1472, 0.0037], [-5.8635, -7.9341, 0.0035], [3.909, -10.1832, 0.0082], [-11.7868, -1.9425, -0.1724]]}}}, "along c": {"the hops in one period of r²SCAN's route, each in some orientation and sense": [1, 1], "limiting hop": {"r²SCAN": 1, "PBEsol": 1, "RPBE": 1}, "energies and rates": "the same as along a", "log10 of the defect's own diffusion coefficient at 300 °C, in cm²/s": {"r²SCAN": -11.7, "PBEsol": -10.9, "RPBE": -10.5}}}, "for reference, copper's vacancy, calculated alike": {"migration barrier, eV": {"r²SCAN": 0.81, "PBEsol": 0.82, "RPBE": 0.69}, "activation energy, with its formation, eV": {"r²SCAN": 1.96, "PBEsol": 2.07, "RPBE": 1.68}}, "run_times": ["r²SCAN relaxation of the crystal, and its stresses in each functional, in our DFT code (6 atoms): 134 s on 16 vCPUs (AMD EPYC).", "r²SCAN relaxation in our DFT code, 4 runs (95 to 96 atoms): 17 to 39 s each on 16 vCPUs (AMD EPYC).", "r²SCAN single point, with a search for lower electronic states, in our DFT code, 4 runs (95 to 96 atoms): 186 to 395 s each on 16 vCPUs (AMD EPYC, Intel Xeon).", "PBEsol single point, with a search for lower electronic states, in our DFT code, 4 runs (95 to 96 atoms): 102 to 182 s each on 16 vCPUs (AMD EPYC, Intel Xeon).", "RPBE single point, with a search for lower electronic states, in our DFT code, 4 runs (95 to 96 atoms): 124 to 166 s each on 16 vCPUs (AMD EPYC).", "r²SCAN vibrations in our DFT code, 6 runs (95 to 96 atoms): 11 to 182 s each on one H200.", "search for forms and paths on a learned potential (95 atoms): 825 s on 16 vCPUs (AMD EPYC).", "r²SCAN single points on proposed structures in our DFT code, 2 runs (95 atoms): 61 to 107 s each on 16 vCPUs (AMD EPYC).", "r²SCAN climbing-image elastic band in our DFT code, 4 runs (95 atoms): 15 to 18 s each on one H200.", "r²SCAN single point, with a search for lower electronic states, in our DFT code, 4 runs (95 atoms): 16 to 26 s each on one H200.", "PBEsol single point, with a search for lower electronic states, in our DFT code, 4 runs (95 atoms): 11 to 14 s each on one H200.", "RPBE single point, with a search for lower electronic states, in our DFT code, 4 runs (95 atoms): 12 to 18 s each on one H200."]}